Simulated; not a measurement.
{"series": "A film of polar (Pca2₁) Hf₀.₅Zr₀.₅O₂ (001), 8 cation planes thick, at the polar bulk's lattice, between RhAl(110) electrodes, polarised upwards, with one O moved from the film's outermost layer into the electrode", "what_changes": "the defect's depth, from the bottom", "about": "These values are gathered from the members' own records, and the series may have further members that aren't given here. A pair of members is compared in the methods that have both. The methods disagree on it if two put it in opposite orders, each by more than any stated margin, and it's otherwise too close to tell if one is within that margin. Signs are counted likewise. A percentage is null where the mean size is within the margin. Agreement between methods doesn't show that they're right.", "quantities": [{"quantity": "the energy to make the defect, in eV", "methods_and_checks": ["Each is a shorted, periodic stack at 0 K, relaxed in r²SCAN+rVV10 in VASP from one domain, with interfaces that the learned potential PET-MAD proposed. The other methods are single points on that structure. The electrodes are strained onto the film, by amounts and in cells that can differ between members. An alloy is one ordered arrangement. A stack with an electrode of pure Fe, Co or Ni has collinear spin, and any other has no spin, even if it's magnetic. A defect can trade electrons with the electrodes, and a charged one is then a sheet of charge, which can cost more than a dilute one would. Against measurements of which electrode takes more oxygen from Hf₀.₅Zr₀.₅O₂, three of four pairs are in the right order, which just misses our mark. TiN rightly comes before RuO₂, Mo and Pt, but W wrongly comes after Pt, by 0.3 eV (9%). Faces of nearly the same energy can have very different barriers, and the search can miss a lower one. Between HfO₂, Hf₀.₅Zr₀.₅O₂ and ZrO₂ on one electrode, beyond the usual shift between those films, 30% of the barriers differed by over 0.25 eV (14% of their mean), and the worst by 2.5 eV, which can reverse the change on switching. So such a difference may come from the face that was found, and not from the film or electrode."], "members": [{"member": "at the bottom face", "note": "There is one in 79 Å², and the emptied site is -1.7 Å above the bottom cation plane and the atom is -3.8 Å above the bottom cation plane. It has doubts on a distorted electrode and the k-mesh.", "r²SCAN+rVV10": 1.36, "PBEsol": 1.28, "LDA": 1.09, "RPBE": 1.59}, {"member": "at the top face", "note": "There is one in 79 Å², and the emptied site is 18.0 Å above the bottom cation plane and the atom is 21.2 Å above the bottom cation plane. It has doubts on a distorted electrode and large moves of the atoms near its defect.", "r²SCAN+rVV10": 3.17, "PBEsol": 2.89, "LDA": 2.73, "RPBE": 3.1}], "agreement": {"margin": 0.05, "all methods": {"on_each_member's_sign": {"agree": 2, "disagree": 0}, "on_each_pair's_order": {"agree": 1, "disagree": 0}}, "PBEsol against r²SCAN+rVV10": {"on_each_member's_sign": {"agree": 2, "disagree": 0}, "on_each_pair's_order": {"agree": 1, "disagree": 0}, "mean_difference": -0.18, "mean_absolute_difference_as_percent_of_the_mean_size": 7.9, "mean_absolute_difference_in_changes_between_members_as_percent_of_their_mean_size": 11.0}, "LDA against r²SCAN+rVV10": {"on_each_member's_sign": {"agree": 2, "disagree": 0}, "on_each_pair's_order": {"agree": 1, "disagree": 0}, "mean_difference": -0.355, "mean_absolute_difference_as_percent_of_the_mean_size": 15.7, "mean_absolute_difference_in_changes_between_members_as_percent_of_their_mean_size": 9.4}, "RPBE against r²SCAN+rVV10": {"on_each_member's_sign": {"agree": 2, "disagree": 0}, "on_each_pair's_order": {"agree": 1, "disagree": 0}, "mean_difference": 0.08, "mean_absolute_difference_as_percent_of_the_mean_size": 6.6, "mean_absolute_difference_in_changes_between_members_as_percent_of_their_mean_size": 16.6}}}]}